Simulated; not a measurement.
{"series": "Diffusion of C along the Σ3 (110) twist boundary of metals", "what_changes": "the host", "about": "These values are gathered from the members' own records, and the series may have further members that aren't given here. A pair of members is compared in the methods that have both. The methods disagree on it if two put it in opposite orders, each by more than any stated margin, and it's otherwise too close to tell if one is within that margin. Signs are counted likewise. A percentage is null where the mean size is within the margin. Agreement between methods doesn't show that they're right.", "quantities": [{"quantity": "activation energy in the easiest direction, in eV", "methods_and_checks": ["r²SCAN forms and saddles in the DFT code, from a learned potential's search, with the other methods as single points on those structures, scaled to their own lattices. They're at 0 K, with one defect in a small periodic cell. Each activation energy counts from the lowest state in its own cell, so a boundary that binds the mover can have a higher one than the crystal and still carry more. H, B, C, N and O were made to travel only as interstitials. This sort missed its lab check, of activation energies in metals. Differences between guests in one metal were off by 0.41 eV, or 148% of their measured size. Differences between metals' self-diffusion were off by 0.50 eV, or 54% of their measured size. Most guests' measurements are of the triple product, which includes segregation, and were compared with the route's top over the guest in the perfect crystal. The median of three of our higher-energy boundaries stood for a polycrystal. Each was taken in its easiest direction, though a real polycrystal needs the harder ones too."], "members": [{"member": "Mo (bcc)", "note": "For C as an interstitial, at the boundary: at its highest point along [1-12] the two sides have sheared by 0.4 Å, which one defect couldn't do to a wide boundary, so that barrier may depend on the cell's width.", "r²SCAN": 1.89, "PBEsol": 1.91, "RPBE": 1.79}, {"member": "W (bcc)", "note": "For C as an interstitial, at the boundary: at its highest point along [1-12] the two sides have sheared by 0.4 Å, which one defect couldn't do to a wide boundary, so that barrier may depend on the cell's width.", "r²SCAN": 2.19, "PBEsol": 2.17, "RPBE": 2.05}], "agreement": {"margin": 0.05, "all methods": {"on_each_member's_sign": {"agree": 2, "disagree": 0}, "on_each_pair's_order": {"agree": 1, "disagree": 0}}, "PBEsol against r²SCAN": {"on_each_member's_sign": {"agree": 2, "disagree": 0}, "on_each_pair's_order": {"agree": 1, "disagree": 0}, "mean_difference": 0.0, "mean_absolute_difference_as_percent_of_the_mean_size": 1.0, "mean_absolute_difference_in_changes_between_members_as_percent_of_their_mean_size": 13.3}, "RPBE against r²SCAN": {"on_each_member's_sign": {"agree": 2, "disagree": 0}, "on_each_pair's_order": {"agree": 1, "disagree": 0}, "mean_difference": -0.12, "mean_absolute_difference_as_percent_of_the_mean_size": 5.9, "mean_absolute_difference_in_changes_between_members_as_percent_of_their_mean_size": 13.3}}}, {"quantity": "segregation energy of the lowest state, in eV (negative where it's bound)", "methods_and_checks": ["r²SCAN forms and saddles in the DFT code, from a learned potential's search, with the other methods as single points on those structures, scaled to their own lattices. They're at 0 K, with one defect in a small periodic cell. Each activation energy counts from the lowest state in its own cell, so a boundary that binds the mover can have a higher one than the crystal and still carry more. H, B, C, N and O were made to travel only as interstitials. This sort missed its lab check, of activation energies in metals. Differences between guests in one metal were off by 0.41 eV, or 148% of their measured size. Differences between metals' self-diffusion were off by 0.50 eV, or 54% of their measured size. Most guests' measurements are of the triple product, which includes segregation, and were compared with the route's top over the guest in the perfect crystal. The median of three of our higher-energy boundaries stood for a polycrystal. Each was taken in its easiest direction, though a real polycrystal needs the harder ones too."], "members": [{"member": "Mo (bcc)", "note": "For C as an interstitial, at the boundary: at its highest point along [1-12] the two sides have sheared by 0.4 Å, which one defect couldn't do to a wide boundary, so that barrier may depend on the cell's width.", "r²SCAN": -1.27, "PBEsol": -1.25, "RPBE": -1.17}, {"member": "W (bcc)", "note": "For C as an interstitial, at the boundary: at its highest point along [1-12] the two sides have sheared by 0.4 Å, which one defect couldn't do to a wide boundary, so that barrier may depend on the cell's width.", "r²SCAN": -1.62, "PBEsol": -1.57, "RPBE": -1.48}], "agreement": {"margin": 0.05, "all methods": {"on_each_member's_sign": {"agree": 2, "disagree": 0}, "on_each_pair's_order": {"agree": 1, "disagree": 0}}, "PBEsol against r²SCAN": {"on_each_member's_sign": {"agree": 2, "disagree": 0}, "on_each_pair's_order": {"agree": 1, "disagree": 0}, "mean_difference": 0.035, "mean_absolute_difference_as_percent_of_the_mean_size": 2.4, "mean_absolute_difference_in_changes_between_members_as_percent_of_their_mean_size": 8.6}, "RPBE against r²SCAN": {"on_each_member's_sign": {"agree": 2, "disagree": 0}, "on_each_pair's_order": {"agree": 1, "disagree": 0}, "mean_difference": 0.12, "mean_absolute_difference_as_percent_of_the_mean_size": 8.3, "mean_absolute_difference_in_changes_between_members_as_percent_of_their_mean_size": 11.4}}}, {"quantity": "activation energy in the easiest direction less the perfect crystal's, in eV", "methods_and_checks": ["r²SCAN forms and saddles in the DFT code, from a learned potential's search, with the other methods as single points on those structures, scaled to their own lattices. They're at 0 K, with one defect in a small periodic cell. Each activation energy counts from the lowest state in its own cell, so a boundary that binds the mover can have a higher one than the crystal and still carry more. H, B, C, N and O were made to travel only as interstitials. This sort missed its lab check, of activation energies in metals. Differences between guests in one metal were off by 0.41 eV, or 148% of their measured size. Differences between metals' self-diffusion were off by 0.50 eV, or 54% of their measured size. Most guests' measurements are of the triple product, which includes segregation, and were compared with the route's top over the guest in the perfect crystal. The median of three of our higher-energy boundaries stood for a polycrystal. Each was taken in its easiest direction, though a real polycrystal needs the harder ones too."], "members": [{"member": "Mo (bcc)", "note": "For C as an interstitial, at the boundary: at its highest point along [1-12] the two sides have sheared by 0.4 Å, which one defect couldn't do to a wide boundary, so that barrier may depend on the cell's width.", "r²SCAN": 0.57, "PBEsol": 0.57, "RPBE": 0.54}, {"member": "W (bcc)", "note": "For C as an interstitial, at the boundary: at its highest point along [1-12] the two sides have sheared by 0.4 Å, which one defect couldn't do to a wide boundary, so that barrier may depend on the cell's width.", "r²SCAN": 0.59, "PBEsol": 0.61, "RPBE": 0.58}], "agreement": {"margin": 0.05, "all methods": {"on_each_member's_sign": {"agree": 2, "disagree": 0}, "on_each_pair's_order": {"agree": 0, "disagree": 0, "too_close_to_tell": 1}}, "PBEsol against r²SCAN": {"on_each_member's_sign": {"agree": 2, "disagree": 0}, "on_each_pair's_order": {"agree": 0, "disagree": 0, "too_close_to_tell": 1}, "mean_difference": 0.01, "mean_absolute_difference_as_percent_of_the_mean_size": 1.7, "mean_absolute_difference_in_changes_between_members_as_percent_of_their_mean_size": null}, "RPBE against r²SCAN": {"on_each_member's_sign": {"agree": 2, "disagree": 0}, "on_each_pair's_order": {"agree": 0, "disagree": 0, "too_close_to_tell": 1}, "mean_difference": -0.02, "mean_absolute_difference_as_percent_of_the_mean_size": 3.4, "mean_absolute_difference_in_changes_between_members_as_percent_of_their_mean_size": null}}}, {"quantity": "activation energy of that mover's dilute flux in the easiest direction less the perfect crystal's, in eV (with the segregation energy counted)", "methods_and_checks": ["r²SCAN forms and saddles in the DFT code, from a learned potential's search, with the other methods as single points on those structures, scaled to their own lattices. They're at 0 K, with one defect in a small periodic cell. Each activation energy counts from the lowest state in its own cell, so a boundary that binds the mover can have a higher one than the crystal and still carry more. H, B, C, N and O were made to travel only as interstitials. This sort missed its lab check, of activation energies in metals. Differences between guests in one metal were off by 0.41 eV, or 148% of their measured size. Differences between metals' self-diffusion were off by 0.50 eV, or 54% of their measured size. Most guests' measurements are of the triple product, which includes segregation, and were compared with the route's top over the guest in the perfect crystal. The median of three of our higher-energy boundaries stood for a polycrystal. Each was taken in its easiest direction, though a real polycrystal needs the harder ones too."], "members": [{"member": "Mo (bcc)", "note": "For C as an interstitial, at the boundary: at its highest point along [1-12] the two sides have sheared by 0.4 Å, which one defect couldn't do to a wide boundary, so that barrier may depend on the cell's width.", "r²SCAN": -0.69, "PBEsol": -0.68, "RPBE": -0.62}, {"member": "W (bcc)", "note": "For C as an interstitial, at the boundary: at its highest point along [1-12] the two sides have sheared by 0.4 Å, which one defect couldn't do to a wide boundary, so that barrier may depend on the cell's width.", "r²SCAN": -1.03, "PBEsol": -0.96, "RPBE": -0.9}], "agreement": {"margin": 0.05, "all methods": {"on_each_member's_sign": {"agree": 2, "disagree": 0}, "on_each_pair's_order": {"agree": 1, "disagree": 0}}, "PBEsol against r²SCAN": {"on_each_member's_sign": {"agree": 2, "disagree": 0}, "on_each_pair's_order": {"agree": 1, "disagree": 0}, "mean_difference": 0.04, "mean_absolute_difference_as_percent_of_the_mean_size": 4.7, "mean_absolute_difference_in_changes_between_members_as_percent_of_their_mean_size": 17.6}, "RPBE against r²SCAN": {"on_each_member's_sign": {"agree": 2, "disagree": 0}, "on_each_pair's_order": {"agree": 1, "disagree": 0}, "mean_difference": 0.1, "mean_absolute_difference_as_percent_of_the_mean_size": 11.6, "mean_absolute_difference_in_changes_between_members_as_percent_of_their_mean_size": 17.6}}}]}